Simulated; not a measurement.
{"property": "nucleation of a metal on a surface: a small cluster, flat against heaped", "metal": "Ta", "atoms": 6, "substrate": "Rh(111)", "series": ["Ta clusters on Rh(111), by the number of atoms", "Clusters of 6 atoms on Rh(111), by the metal", "Clusters of 6 Ta atoms, by the substrate"], "slab": "The slab was cut from the bulk crystal, and its lowest 32 atoms are held. Its cell has 64 atoms.", "method": "Plane-wave PAW DFT, with a dipole correction, a 3×3 k-mesh and 0.15 eV of Gaussian smearing, from which the energies are extrapolated to none. PBEsol (cutoff 420 eV) chose the structures. r²SCAN+rVV10 (450 eV) and RPBE (420 eV) relaxed those again wherever they give a value, with no wider search. Each of these has its own lattice constant. In the DFT code each final energy had a search for lower electronic states with collinear spins, which doesn't try every magnetic order. There is no spin–orbit, zero-point or thermal term, and no vibrations were calculated. The free atom is in each method's lowest state, which needn't be the real atom's.", "search": "The learned potentials PET-MAD-S v1.6.0 and PET-OMat-S v1.0.0 (with D3) relaxed 240 random, grown and altered starts, and any that split or came within 4.3 Å of its periodic image was dropped. PBEsol at 420 eV on a 2×2 k-mesh shifted off Γ began to relax 17 of their low structures, and went on with 5, of which 3 had the full settings. A potential also chose some of the relaxations' steps, but every structure here ends on DFT's own forces (at most 0.06 eV/Å, or 0.08 in the other relaxed methods).", "definitions": "A cluster is heaped if an atom sits on top of others, or stands over 1.2 Å above one and clearly further from the slab, so an upright one counts. Any other is called flat, and can be tilted, puckered or even three-dimensional. Either may be a saddle. One under which a bond of the slab has parted counts apart, as reacted. Reactions, alloying and defects weren't searched for. But for their difference, the energies are of the lower of flat and heaped, and a positive binding is a gain.", "known_errors": "This method missed our own marks against measurements. In r²SCAN+rVV10, dimers' binding on metals had a median error of 47% (0.09 eV; always guessing the measured median gives 34%), too strong in 6 of 14, with the right sign in 10 of 11 changes over 0.1 eV. Lone atoms' binding, nearly all on metals, had a median error of 26% (0.53 eV; always guessing the measured median gives 15%), too strong in 21 of 26, with the right sign in 48 of 62 changes over 0.1 eV. Whether the flat cluster of six is the lower gave the observed wetting in 50 of 59 pairs, and wrongly said 'wets' in 9 and 'does not wet' in 0, while guessing that metals alone are wetted gets 50. No nitride, silica or passivated face was among these. A search of twice the effort from another seed, on 25 random pairs of this sort, ended over 0.1 eV lower for 8 of 129 structures and as much higher for 1 (by at most 1.2 eV, or 11% of that one's binding against free atoms). It found 6 forms that the first hadn't, and missed 3. With a denser mesh (and a metal one layer thicker) or a wider sheet, the binding per atom of 12 clusters of four against free atoms moved by at most 0.09 eV (2%). Heaped less flat moved by at most 0.11 eV (10% of its mean size), but for one case whose new search missed the lowest heap, by 2.0 eV.", "doubts": ["Some of these results are doubtful; see the notes after them."], "energies_eV": {"heaped less flat, for the whole cluster (positive if flat is lower)": {"PBEsol": 0.43, "r²SCAN+rVV10": 0.49, "RPBE": 0.42}, "binding per atom, against lone adatoms": {"PBEsol": -0.18, "r²SCAN+rVV10": -0.18, "RPBE": -0.2}, "binding of the last atom, against a lone adatom": {"PBEsol": 0.01, "r²SCAN+rVV10": -0.01, "RPBE": -0.03}, "energy per atom over the bulk metal": {"PBEsol": 0.41, "r²SCAN+rVV10": 0.4, "RPBE": 0.41}, "binding per atom, against free atoms": {"PBEsol": 8.52, "r²SCAN+rVV10": 7.9, "RPBE": 7.06}, "binding against two clusters, of 4 and 2 atoms": {"PBEsol": 0.37, "r²SCAN+rVV10": 0.28, "RPBE": 0.21}, "binding against two clusters, of 3 and 3 atoms": {"PBEsol": 0.56, "r²SCAN+rVV10": 0.61, "RPBE": 0.49}}, "agreement_on_the_sign": {"heaped less flat, for the whole cluster (positive if flat is lower)": "all 3 methods agree", "binding per atom, against lone adatoms": "all 3 methods agree"}, "structures_in_PBEsol": {"surface_cell_ang": [[10.69, 0.0], [5.35, 9.26]], "flat": {"shape": "planar", "raised_atoms": 0, "distances_between_neighbours_ang": [2.68, 2.68, 2.68, 2.86, 2.86, 2.86, 2.86, 2.86, 2.86], "each_atom's_nearest_in_the_slab_ang": ["Rh 2.63, Rh 2.66, Rh 2.66", "Rh 2.35, Rh 2.44, Rh 2.44", "Rh 2.64, Rh 2.66, Rh 2.66", "Rh 2.64, Rh 2.66, Rh 2.66", "Rh 2.35, Rh 2.44, Rh 2.44", "Rh 2.36, Rh 2.44, Rh 2.44"], "heights_over_the_clean_slab's_highest_atom_but_H_ang": [2.29, 1.9, 2.29, 2.29, 1.9, 1.9], "largest_move_of_a_slab_atom_but_H_ang": 0.16, "bader_charge_e": 3.65, "atoms'_Hirshfeld_moments_muB": [0.3, 0.1, 0.3, 0.3, 0.1, 0.1], "moment_of_the_cell_muB": 1.3, "work_function_eV": 3.79, "binding_within_the_cluster_lifted_off_and_frozen_eV": 23.87, "binding_of_that_frozen_cluster_to_the_slab_eV": 27.24, "distance_to_its_periodic_image_ang": 5.0, "atoms_from_its_middle_ang": ["Ta -1.34 -0.77 0.20", "Ta 0.00 -3.27 -0.20", "Ta 0.00 1.55 0.20", "Ta 1.34 -0.77 0.20", "Ta -2.83 1.64 -0.20", "Ta 2.83 1.63 -0.20"], "nearest_slab_atoms_ang": ["Rh -4.07 2.35 -2.07", "Rh 0.00 -4.70 -2.07", "Rh 4.06 2.35 -2.07", "Rh 1.39 -2.32 -1.96", "Rh -1.32 2.37 -1.96", "Rh -2.71 -0.04 -1.96", "Rh -1.39 -2.32 -1.96", "Rh 2.71 -0.04 -1.97", "Rh 1.32 2.36 -1.96", "Rh 0.00 0.00 -1.94"]}, "heaped": {"shape": "three-dimensional", "raised_atoms": 1, "distances_between_neighbours_ang": [2.59, 2.69, 2.69, 2.78, 2.78, 2.93, 2.93, 2.94, 2.94, 2.95], "each_atom's_nearest_in_the_slab_ang": ["Rh 2.41, Rh 2.51, Rh 2.56", "Rh 3.02", "Rh 2.42, Rh 2.61, Rh 2.61", "Rh 2.41, Rh 2.51, Rh 2.56", "Rh 2.38, Rh 2.49, Rh 2.56", "Rh 2.38, Rh 2.49, Rh 2.56"], "heights_over_the_clean_slab's_highest_atom_but_H_ang": [2.0, 3.06, 2.05, 2.0, 2.01, 2.01], "largest_move_of_a_slab_atom_but_H_ang": 0.2, "bader_charge_e": 3.41, "atoms'_Hirshfeld_moments_muB": [0.0, 0.0, 0.0, 0.0, 0.0, 0.0], "moment_of_the_cell_muB": 0.0, "work_function_eV": 3.64, "binding_within_the_cluster_lifted_off_and_frozen_eV": 25.6, "binding_of_that_frozen_cluster_to_the_slab_eV": 25.08, "distance_to_its_periodic_image_ang": 5.8, "atoms_from_its_middle_ang": ["Ta -1.91 1.73 -0.19", "Ta 0.00 0.00 0.87", "Ta -2.07 -1.20 -0.14", "Ta 0.54 -2.52 -0.19", "Ta 2.46 -0.28 -0.18", "Ta 0.98 2.27 -0.18"], "nearest_slab_atoms_ang": ["Rh 3.58 0.51 -2.12", "Rh 2.23 2.84 -2.12", "Rh -0.59 -1.82 -2.20", "Rh -1.87 0.40 -2.20", "Rh -3.25 -1.88 -2.14", "Rh -0.55 2.82 -2.06", "Rh 2.17 -1.88 -2.06", "Rh 0.80 -4.19 -2.04", "Rh -3.23 2.78 -2.04", "Rh 0.81 0.47 -1.99"]}}, "lone_adatom": {"binding_against_the_free_atom_eV": {"PBEsol": 8.7, "r²SCAN+rVV10": 8.09, "RPBE": 7.26}, "in_PBEsol": {"each_atom's_nearest_in_the_slab_ang": ["Rh 2.32, Rh 2.32, Rh 2.33"], "heights_over_the_clean_slab's_highest_atom_but_H_ang": [1.73], "largest_move_of_a_slab_atom_but_H_ang": 0.14, "bader_charge_e": 1.04, "atoms'_Hirshfeld_moments_muB": [0.0], "moment_of_the_cell_muB": 0.0, "work_function_eV": 4.36}}, "free_atom's_unpaired_electrons": {"PBEsol": 3.0, "r²SCAN+rVV10": 3.0, "RPBE": 3.0}, "bulk_metal_cohesive_energy_eV": {"PBEsol": 8.93, "r²SCAN+rVV10": 8.31, "RPBE": 7.48}, "clean_slab_in_PBEsol": {"work_function_eV": 5.29}, "other_runs": "Those of the lone adatom, the clean slab and the other references are in this pair's record of two atoms, and each smaller cluster's in its own.", "notes_on_the_results": {"doubts": ["With 6 Ta a learned potential gave a lower structure that came too near its periodic image, such as an endless chain, so a larger cell may hold a lower and longer shape.", "The program questioned the state or energy of the flat cluster of 5 in r²SCAN+rVV10 (lower_energy_magnetic_state).", "The clean slab is magnetic in r²SCAN+rVV10, which may be an artefact, and the energies there include whatever of that magnetism the metal quenches."]}, "run_times": ["search for a cluster's structures on the learned potential PET-MAD-S v1.6.0 (70 atoms): 476 s on 8 vCPUs (Intel Xeon).", "search for a cluster's structures on the learned potential PET-OMat-S v1.0.0 (70 atoms): 496 s on 8 vCPUs (Intel Xeon).", "PBEsol points of a first look at a cluster (first steps chosen on PET-MAD-S v1.6.0, corrected to them), in the DFT code, 11 runs (70 atoms): 58 to 201 s each on 8 vCPUs (AMD EPYC, AMD EPYC 9755, Intel Xeon).", "PBEsol points of a first look at a cluster (first steps chosen on PET-OMat-S v1.0.0, corrected to them), in the DFT code, 6 runs (70 atoms): 69 to 268 s each on 8 vCPUs (AMD EPYC, AMD EPYC 9755, Intel Xeon).", "PBEsol points that relax a cluster (first steps chosen on PET-MAD-S v1.6.0, corrected to them), in the DFT code, 3 runs (70 atoms): 42 to 113 s each on 8 vCPUs (AMD EPYC, Intel Xeon).", "PBEsol points that relax a cluster, with the search for lower states (first steps chosen on PET-MAD-S v1.6.0, corrected to them), in the DFT code, 2 runs (70 atoms): 934 to 1,127 s each on 16 vCPUs (AMD EPYC).", "PBEsol points that relax a cluster, with the search for lower states (first steps chosen on PET-OMat-S v1.0.0, corrected to them), in the DFT code (70 atoms): 524 s on 16 vCPUs (AMD EPYC).", "r²SCAN+rVV10 points that relax a cluster, with the search for lower states (first steps chosen on PET-MAD-S v1.6.0, corrected to them), in the DFT code (70 atoms): 833 s on 16 vCPUs (AMD EPYC).", "RPBE points that relax a cluster, with the search for lower states (first steps chosen on PET-MAD-S v1.6.0, corrected to them), in the DFT code (70 atoms): 1,081 s on 16 vCPUs (Intel Xeon).", "PBEsol single points of a cluster lifted off its slab, with the search for lower states, in the DFT code, 2 runs (6 atoms): 99 to 101 s each on 8 vCPUs (Intel Xeon).", "r²SCAN+rVV10 points that relax a cluster, with the search for lower states (first steps chosen on PET-OMat-S v1.0.0, corrected to them), in the DFT code (70 atoms): 1,099 s on 16 vCPUs (AMD EPYC).", "RPBE points that relax a cluster, with the search for lower states (first steps chosen on PET-OMat-S v1.0.0, corrected to them), in the DFT code (70 atoms): 411 s on 16 vCPUs (AMD EPYC)."]}